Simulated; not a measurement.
{"property": "local vibrational modes of a defect", "host": "crystalline InGaZnO₄, with Ga and Zn ordered in rows", "formula": "InGaZnO4", "defect": "an interstitial N", "symbol": "N_i", "charge": "0", "space_group_of_the_host": "P2/m", "series": ["Local modes of an interstitial atom in crystalline InGaZnO₄, with Ga and Zn ordered in rows", "Local modes of N_i in crystalline InGaZnO₄, with Ga and Zn ordered in rows, by charge", "Local modes of N_i(0) across hosts"], "method": "Every value is calculated by DFT, and not measured, in the plane-wave PAW program VASP 6.6.1, and is in the meta-GGA r²SCAN unless it's under another method's name. The cell has 84 sites, on the lattice of r²SCAN in our DFT code, with one mean-value k-point, a cutoff of 500 eV and the PAW files Ga_d_GW, In_d, N_GW_new, O_GW_new and Zn_GW. Each run began with a rough one in PBEsol. The form and spin that it starts from were the lowest at this charge in HSE06, in a search of many sites, shapes and spins in our DFT code, in which this charge is stable for some Fermi levels. That leaves out states whose carrier spreads into the host's bands. Such a search misses a lower form in about 4% of cases. r²SCAN relaxed that start, and moved the light atom (N#1) by ±0.02 Å along three axes. The other force constants began as the perfect supercell's in r²SCAN, with guessed springs for new bonds. Those that a local mode needs were then calculated, by further moves along it, until at least 95% of it lay along calculated moves. That analysis is by our own code. To compare methods, the screened hybrid HSE06 and the GGAs PBEsol and RPBE were each set to relax the defect in that cell, and to move it there along the highest of those modes, up to three (only the highest of a degenerate set), allowing for a small change in their shape. All keep that one lattice. Each method's own would change its values. There is no dispersion term, spin–orbit coupling, temperature or zero-point expansion of the lattice.", "lab_check": "For modes of heavier atoms, r²SCAN passed a check against 45 measured lines in semiconductors, with none in an oxide. It found no mode for one. Its harmonic values of the rest were 2.0% off on average and 9% at worst, and its changes between defects in one host were 8% off, with the right sign in 269 of the 270 that were over 3%. HSE06 was about 2% off, and PBEsol and RPBE 3 to 4% too low. Over both H and heavier atoms, 45 isotope shifts were 4.6% off. Most of the measured lines were read in abstracts, reviews and tables, and no mode in a gap of the host's bands was among them.", "known_error": "In 95 defects in oxides, nitrides and other crystals with wide gaps, a cell of about twice this size changed local modes by 0.5% on average and 2.6% at most, but for one that relaxed otherwise. A 2×2×2 k-mesh changed those of about 120 defects by 0.2% on average and 3% at most. Harder PAW files at 950 eV changed 115 defects' modes by 0.5% on average and 7% at most. Moving every atom changed three defects' by at most 0.2%. A mode near a band's edge can count as local in one cell and not in another, and one can be missed if it's weakly localised, above all in a gap, or if it lies mostly on a displaced neighbour. Under 1,000 cm⁻¹ HSE06's values, which come from its forces, are now and then rough. ", "definitions": "A local mode here lies outside the perfect crystal's phonon bands (over 1% above their top, or in a gap and 2.5% clear of them), and has at least 30% of its kinetic energy on the light atoms and their neighbours. The defect's other atoms may have modes of their own, which are given apart, and only where they were calculated and lie over 2% above the bands. The point group is that of the atoms within about 3 Å of the defect, to 0.05 Å. Modes that it makes degenerate are given as one, at their mean, since the cell's shape and its k-points can split them, and can lower the point group too. Wavenumbers are harmonic unless they're called anharmonic, and are for each element's commonest isotope. Whether a mode shows in infrared absorption or Raman scattering isn't calculated. A light atom's force constants and own wavenumbers are with every other atom held, along its three principal axes, and aren't lines of a spectrum. Its quartiles are those of the wavenumbers among which its kinetic energy along that axis is shared once all atoms move. Inside the host's bands these are rough, since they rest mostly on the perfect crystal's force constants, and are no sharp lines. A small v is a vacancy.", "structure_in_r²SCAN": {"shape": "One N lies 0.66 Å from a 4-fold site of O, with 1 O at 1.35 Å, 1 Ga at 1.91 Å and 1 In at 2.18 Å.", "point_group": "C1, but within 0.15 Å of Cs", "atoms_Å": {"N#1": "0.000 0.000 0.000", "O#2": "1.080 0.622 -0.516", "Ga#3": "0.372 0.201 1.862", "In#4": "-1.279 -0.755 -1.597"}, "largest_force_left_eV/Å": 0.006}, "electrons_in_r²SCAN": {"net_spin_μB": 1, "moments_in_the_atoms'_spheres_μB": {"N#1": 0.56, "O#2": 0.16}, "least_gap_within_one_spin_at_the_k_point_eV": 1.83, "energies_of_other_net_spins_above_it_unrelaxed_eV": {"3 μB": 2.48}}, "top_of_the_host's_phonon_bands_in_r²SCAN": "697 cm⁻¹, from the force constants of a perfect cell of 168 sites. Those lack the long-range field of the longest longitudinal optical waves, which may lie higher, or in a gap. Without that field a gap among the optical bands can also close, and a mode in it then isn't listed.", "local_modes": [{"r²SCAN_wavenumber_cm⁻¹": 1165, "degeneracy": 1, "lies": "67% above the host's phonon bands", "motion": "It mainly stretches O#2–N#1.", "shares_of_its_kinetic_energy": {"N#1": 0.52, "O#2": 0.48}, "moves_for_a_longest_of_1": {"N#1": "-0.79 -0.46 0.41", "O#2": "0.70 0.41 -0.39"}, "changes_of_bonds_with_those_moves": {"N#1–O#2": 1.9, "N#1–Ga#3": -0.21, "N#1–In#4": -0.32}, "isotopes_in_r²SCAN": [{"change": "¹⁵N in place of ¹⁴N at N#1", "wavenumber_cm⁻¹": 1145, "shift_cm⁻¹": -20.1}, {"change": "¹⁸O in place of ¹⁶O at O#2", "wavenumber_cm⁻¹": 1134, "shift_cm⁻¹": -31.2}], "by_method_cm⁻¹": {"r²SCAN": 1165, "HSE06": 1246, "PBEsol": 1174, "RPBE": 1151}, "methods'_range_as_%_of_their_mean": 8.0}, {"r²SCAN_wavenumber_cm⁻¹": 746, "degeneracy": 1, "lies": "7% above the host's phonon bands", "motion": "N#1 moves to and fro between Ga#3 and In#4, lengthening one distance as it shortens the other: an asymmetric stretch.", "shares_of_its_kinetic_energy": {"N#1": 0.85, "Ga#3": 0.06}, "moves_for_a_longest_of_1": {"N#1": "-0.34 -0.19 -0.92", "O#2": "0.04 0.02 0.03", "Ga#3": "0.02 0.01 0.11"}, "changes_of_bonds_with_those_moves": {"N#1–Ga#3": 1.1, "N#1–In#4": -0.97}, "isotopes_in_r²SCAN": [{"change": "¹⁵N in place of ¹⁴N at N#1", "wavenumber_cm⁻¹": 725, "shift_cm⁻¹": -21.1}], "by_method_cm⁻¹": {"r²SCAN": 746, "HSE06": 748, "PBEsol": 734, "RPBE": 739}, "methods'_range_as_%_of_their_mean": 1.9}], "light_atoms_in_r²SCAN": [{"atom": "N#1", "neighbours_Å": {"O#2": 1.349, "Ga#3": 1.909, "In#4": 2.181}, "principal_axes": [{"axis": "-0.77 -0.45 0.45", "force_constant_eV/Å²": 39.4, "own_wavenumber_cm⁻¹": 875, "quartiles_cm⁻¹": [310, 1160, 1160]}, {"axis": "0.39 0.22 0.89", "force_constant_eV/Å²": 25.7, "own_wavenumber_cm⁻¹": 706, "quartiles_cm⁻¹": [750, 750, 750]}, {"axis": "-0.50 0.87 0.01", "force_constant_eV/Å²": 3.89, "own_wavenumber_cm⁻¹": 275, "quartiles_cm⁻¹": [220, 270, 290]}]}], "bonds_by_method_Å": {"N#1–O#2": {"r²SCAN": 1.349, "HSE06": 1.332, "PBEsol": 1.339, "RPBE": 1.352}}, "host_crystal": {"primitive_cell_Å": ["6.6346 0.0248 0.0275", "-1.6479 2.8543 0.0000", "1.6985 0.9806 8.6074"], "supercell_matrices": {"84 sites": [[1, 2, -1], [0, -2, -1], [-1, 2, 0]]}}, "run_times": ["r²SCAN relaxation, force constants and local modes, in VASP, in the small cell (85 atoms): 4,549 s on 16 vCPUs (AMD EPYC).", "HSE06 relaxation and displacements, in VASP, in the small cell (85 atoms): 8,548 s on 32 vCPUs (Intel Xeon).", "PBEsol relaxation and displacements, in VASP, in the small cell (85 atoms): 1,125 s on 16 vCPUs (Intel Xeon).", "RPBE relaxation and displacements, in VASP, in the small cell (85 atoms): 1,838 s on 16 vCPUs (AMD EPYC).", "r²SCAN single point at another spin, in VASP, in the small cell (85 atoms): 355 s on 16 vCPUs (AMD EPYC)."]}